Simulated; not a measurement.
{"material": "Pnma GaO₂H(100) on P2₁3 FeSi(100)", "family": "junctions of semiconductors and insulators", "design": {"substrate": "FeSi", "film": "GaO2H", "fit": 1}, "method": "One abrupt interface between two stoichiometric slabs in vacuum, at 0 K, with the film strained to the substrate. Indices are on the axes of each space group's standard setting. Each crystal was relaxed beforehand in r²SCAN+rVV10 in VASP. The learned potential PET-MAD ranked its faces and endings, and with D3 chose the arrangement, and but for magnetic metals and some other magnets set the film's thinning and inner displacements and each slab's far face, which DFT holds as they are. r²SCAN+rVV10 in our DFT code (PAW, 480 eV, dipole correction) relaxed up to 6 Å on each side of the interface, and the same atoms of each slab alone, for up to three pairs of endings. The values are those of the pair with the highest work of separation less the cost of its two cuts, which is the potential's less what the bare slabs gain in DFT. Band edges are those of the unstrained bulk crystals in HSE06, plus any spin–orbit shift from r²SCAN in VASP, lined up by the atoms' potentials in each slab's middle, and followed to the interface along any field there.", "check_against_measurements": {"summary": "The valence offsets were compared with published measurements on 103 pairs, whatever face was measured, and the conduction offsets on 40, many of them derived from measured gaps. They were 0.91 and 0.93 eV off (root mean square). Half of the valence offsets were within 0.38 eV, but 19 missed by over 1 eV, and the worst by 3.9 eV. Sorted afterwards, those with a face that is said to be made neutral by a partly filled plane, or with a warning of a field, did no better than predicting no change, and those with a gap of over 6 eV were about 1.2 eV off. The work and the dipole are unchecked. About a fifth of the library was added after this comparison: most of its magnets, ordered alloys and semimetals, every crystal of over 24 atoms, and those with Pr, Nd or a noble gas.", "properties": {"valence offset": {"bar": "missed, with a mean error in a change of 0.92 eV, against a bar of 0.35 and 1.76 for predicting no change", "least_change_taken_as_resolved": "0.95 eV"}, "conduction offset": {"bar": "missed, with a mean error in a change of 0.70 eV, against a bar of 0.35 and 1.42 for predicting no change", "least_change_taken_as_resolved": "0.95 eV"}}}, "warnings": ["FeSi is taken to have no magnetic order, and so has no spin here, whether or not r²SCAN would give it a moment.", "Nothing tests how far the two crystals would react in time, or whether this interface could be grown. Other faces, endings or oxygen contents can give very different values."], "caution": "Some of these results are doubtful; see the notes after them.", "substrate": {"formula": "FeSi", "space_group": "P2_13", "lattice_lengths_A": [4.399, 4.399, 4.399], "face": "(100)", "cells_in_the_ending": 1, "outer_planes_before_relaxing": "FeSi, FeSi at 0.9 Å, FeSi at 2.2 Å", "on_the_relaxed_bare_face": "each element's outermost atom lies at a depth of 0.0 Å for Si and 0.0 Å for Fe", "hse06_gap_eV": 1.46, "r2scan_rvv10_gap_without_spin_orbit_coupling_eV": 0.33, "spin_orbit_coupling_included": false, "bare_ionisation_energy_eV": 5.31, "bare_electron_affinity_eV": 3.86}, "film": {"formula": "GaO2H", "space_group": "Pnma", "lattice_lengths_A": [9.763, 2.968, 4.479], "face": "(100)", "cells_in_the_ending": 1, "outer_planes_before_relaxing": "O, H at 0.3 Å, Ga at 0.8 Å, O at 1.3 Å", "on_the_relaxed_bare_face": "each element's outermost atom lies at a depth of 0.0 Å for O, 0.2 Å for H and 1.0 Å for Ga", "note": "The lattice lengths are the unstrained crystal's, and the bare levels the strained film's.", "hse06_gap_eV": 5.52, "r2scan_rvv10_gap_without_spin_orbit_coupling_eV": 4.35, "spin_orbit_coupling_included": true, "bare_ionisation_energy_eV": 8.74, "bare_electron_affinity_eV": 3.21}, "fit": "3 cells of GaO₂H(100) on 2 of FeSi(100), with [001] along [010], in 38.7 Å² and 184 atoms; the film is strained by −1.2% and −1.8% in the plane and +1.4% along its normal", "values": {"valence_offset_eV": -3.77, "conduction_offset_eV": 0.3, "work_of_separation_J_per_m2": 1.01, "shortest_distance_across_A": 1.95, "interface_dipole_eV": -0.34, "alignment": "straddling (type I), with the lower conduction edge in FeSi and the higher valence edge in FeSi"}, "standard_errors": {}, "definitions": {"valence_offset_eV": "The film's valence edge less the substrate's.", "conduction_offset_eV": "The film's conduction edge less the substrate's.", "work_of_separation_J_per_m2": "The energy to part the interface into two relaxed slabs, with the film still strained.", "shortest_distance_across_A": "The shortest distance between an atom of the substrate and one of the film.", "interface_dipole_eV": "How far joining raises the film's levels against the substrate's, from where a common vacuum level puts them."}, "search": ["the learned potential PET-MAD, with D3's dispersion, relaxed 32 placings, and has a work of separation of 1.12 J/m² for this one", "FeSi ends, before relaxing and in one cell of its face, in FeSi, FeSi at 0.9 Å, FeSi at 2.2 Å", "GaO₂H ends, before relaxing and in one cell of its face, in O, H at 0.3 Å, Ga at 0.8 Å, O at 1.3 Å"], "other_endings": [], "bonding": "shortest distance across 1.95 Å (O–Fe, the film's atom first); contacts within 1.17 times their covalent radii and 0.7 Å of both atoms' shortest: O–Fe 7.8 per nm² at 1.95–2.17 Å, Ga–Fe 2.6 per nm² at 2.82 Å", "structure": {"cell_A": [[4.399, 0.0, 0.0], [0.0, 8.797, 0.0], [0.0, 0.0, 57.6]], "symbols": "Fe Si Si Fe Fe Si Si Fe Fe Si Si Fe Fe Si Si Fe Fe Si Si Fe Fe Si Si Fe Fe Si Si Fe Fe Si Si Fe Fe Si Si Fe Fe Si Si Fe Fe Si Si Fe Fe Si Si Fe Fe Si Si Fe Fe Si Si Fe Fe Si Si Fe Fe Si Si Fe Fe Si Si Fe Fe Si Si Fe Fe Si Si Fe Fe Si Si Fe Fe Si Si Fe Fe Si Si Fe O H Ga O O Ga H O O H Ga O O Ga H O O H Ga O O Ga H O O H Ga O O Ga H O O H Ga O O Ga H O O H Ga O O Ga H O O H Ga O O Ga H O O H Ga O O Ga H O O H Ga O O Ga H O O H Ga O O Ga H O O H Ga O O Ga H O O H Ga O O Ga H O", "substrate_atoms": 88, "positions_from_the_learned_potential_A": [[1.69, 2.61, 7.17], [3.88, 1.78, 7.13], [1.8, 0.4, 7.8], [3.94, 3.94, 8.01], [0.48, 1.69, 9.24], [2.6, 2.6, 9.28], [0.4, 3.99, 10.1], [2.69, 0.49, 10.19], [1.71, 2.69, 11.39], [3.99, 1.8, 11.49], [1.8, 0.4, 12.28], [3.9, 3.9, 12.38], [0.5, 1.7, 13.59], [2.6, 2.6, 13.68], [0.4, 4.0, 14.48], [2.7, 0.5, 14.58], [1.7, 2.7, 15.79], [4.0, 1.8, 15.88], [1.8, 0.4, 16.68], [3.9, 3.9, 16.78], [0.5, 1.7, 17.99], [2.6, 2.6, 18.08], [0.4, 4.0, 18.88], [2.7, 0.5, 18.98], [1.7, 2.7, 20.18], [4.0, 1.8, 20.28], [1.8, 0.4, 21.08], [3.9, 3.9, 21.18], [0.5, 1.7, 22.38], [2.6, 2.6, 22.48], [0.4, 4.0, 23.28], [2.7, 0.5, 23.38], [1.7, 2.7, 24.58], [4.0, 1.8, 24.68], [1.79, 0.4, 25.47], [3.91, 3.91, 25.57], [0.49, 1.7, 26.77], [2.6, 2.6, 26.85], [0.38, 3.99, 27.71], [2.67, 0.5, 27.72], [1.72, 2.67, 28.92], [4.0, 1.81, 29.09], [1.68, 0.48, 29.81], [3.85, 3.97, 30.05], [1.69, 7.01, 7.17], [3.88, 6.18, 7.13], [1.8, 4.8, 7.8], [3.94, 8.34, 8.01], [0.48, 6.09, 9.24], [2.6, 7.0, 9.28], [0.4, 8.39, 10.1], [2.69, 4.89, 10.19], [1.71, 7.09, 11.39], [3.99, 6.2, 11.49], [1.8, 4.8, 12.28], [3.9, 8.3, 12.38], [0.5, 6.1, 13.59], [2.6, 7.0, 13.68], [0.4, 8.4, 14.48], [2.7, 4.9, 14.58], [1.7, 7.09, 15.79], [4.0, 6.2, 15.88], [1.8, 4.8, 16.68], [3.9, 8.3, 16.78], [0.5, 6.1, 17.99], [2.6, 7.0, 18.08], [0.4, 8.4, 18.88], [2.7, 4.9, 18.98], [1.7, 7.09, 20.18], [4.0, 6.2, 20.28], [1.8, 4.8, 21.08], [3.9, 8.3, 21.18], [0.5, 6.1, 22.38], [2.6, 7.0, 22.48], [0.4, 8.4, 23.28], [2.7, 4.9, 23.38], [1.7, 7.09, 24.58], [4.0, 6.2, 24.68], [1.79, 4.8, 25.48], [3.9, 8.3, 25.57], [0.5, 6.1, 26.78], [2.6, 7.01, 26.87], [0.39, 8.39, 27.71], [2.7, 4.91, 27.74], [1.73, 7.04, 28.98], [3.99, 6.22, 29.13], [1.7, 4.81, 29.78], [3.84, 8.43, 29.89], [2.57, 0.89, 50.47], [1.61, 0.89, 50.28], [3.39, 8.22, 49.47], [0.2, 0.89, 49.07], [2.35, 8.22, 47.89], [1.21, 0.89, 47.43], [3.57, 8.22, 46.91], [0.11, 8.22, 46.56], [1.89, 0.89, 45.46], [2.82, 0.91, 45.09], [0.78, 8.22, 44.6], [4.06, 0.88, 44.09], [1.86, 8.21, 42.98], [2.98, 0.88, 42.47], [0.62, 8.25, 41.97], [4.09, 8.21, 41.61], [2.32, 0.88, 40.51], [1.38, 0.85, 40.15], [3.42, 8.21, 39.65], [0.15, 0.88, 39.14], [2.34, 8.22, 38.03], [1.22, 0.89, 37.51], [3.57, 8.19, 37.03], [0.11, 8.22, 36.66], [1.89, 0.88, 35.5], [2.81, 0.88, 35.09], [0.77, 8.23, 34.7], [4.04, 0.89, 34.09], [1.85, 8.2, 33.03], [2.99, 0.88, 32.42], [0.65, 8.11, 32.18], [4.1, 8.09, 31.8], [2.57, 6.76, 50.47], [1.61, 6.76, 50.28], [3.39, 5.29, 49.47], [0.2, 6.76, 49.07], [2.35, 5.29, 47.89], [1.21, 6.76, 47.43], [3.57, 5.29, 46.91], [0.11, 5.29, 46.56], [1.89, 6.75, 45.46], [2.82, 6.78, 45.09], [0.78, 5.29, 44.6], [4.06, 6.75, 44.09], [1.86, 5.27, 42.98], [2.98, 6.75, 42.47], [0.62, 5.31, 41.97], [4.09, 5.28, 41.61], [2.32, 6.74, 40.51], [1.38, 6.72, 40.15], [3.42, 5.28, 39.65], [0.15, 6.75, 39.14], [2.34, 5.29, 38.03], [1.22, 6.75, 37.51], [3.57, 5.26, 37.03], [0.11, 5.29, 36.66], [1.89, 6.76, 35.55], [2.84, 6.76, 35.22], [0.8, 5.28, 34.76], [4.07, 6.74, 34.23], [1.81, 5.29, 33.07], [3.01, 6.73, 32.67], [0.52, 5.27, 32.12], [3.98, 5.25, 31.76], [2.57, 3.83, 50.47], [1.61, 3.83, 50.28], [3.39, 2.36, 49.47], [0.2, 3.83, 49.07], [2.35, 2.36, 47.89], [1.21, 3.83, 47.43], [3.57, 2.36, 46.91], [0.11, 2.36, 46.56], [1.89, 3.82, 45.46], [2.82, 3.85, 45.09], [0.78, 2.35, 44.6], [4.06, 3.82, 44.09], [1.86, 2.34, 42.98], [2.98, 3.81, 42.47], [0.62, 2.38, 41.97], [4.09, 2.35, 41.61], [2.32, 3.81, 40.51], [1.38, 3.78, 40.15], [3.42, 2.35, 39.65], [0.15, 3.82, 39.14], [2.34, 2.36, 38.03], [1.22, 3.82, 37.51], [3.57, 2.33, 37.03], [0.11, 2.35, 36.66], [1.89, 3.8, 35.54], [2.85, 3.81, 35.24], [0.78, 2.32, 34.69], [4.07, 3.82, 34.25], [1.83, 2.34, 33.01], [2.97, 3.82, 32.74], [0.54, 2.51, 31.98], [4.0, 2.58, 31.64]], "relaxed_positions_A": [[1.69, 2.61, 7.17], [3.88, 1.78, 7.13], [1.8, 0.4, 7.8], [3.94, 3.94, 8.01], [0.48, 1.69, 9.24], [2.6, 2.6, 9.28], [0.4, 3.99, 10.1], [2.69, 0.49, 10.19], [1.71, 2.69, 11.39], [3.99, 1.8, 11.49], [1.8, 0.4, 12.28], [3.9, 3.9, 12.38], [0.5, 1.7, 13.59], [2.6, 2.6, 13.68], [0.4, 4.0, 14.48], [2.7, 0.5, 14.58], [1.7, 2.7, 15.79], [4.0, 1.8, 15.88], [1.8, 0.4, 16.68], [3.9, 3.9, 16.78], [0.5, 1.7, 17.99], [2.6, 2.6, 18.08], [0.4, 4.0, 18.88], [2.7, 0.5, 18.98], [1.7, 2.7, 20.18], [4.0, 1.8, 20.28], [1.8, 0.4, 21.08], [3.9, 3.9, 21.18], [0.5, 1.7, 22.38], [2.6, 2.6, 22.48], [0.4, 4.0, 23.28], [2.7, 0.5, 23.38], [1.7, 2.7, 24.58], [4.0, 1.8, 24.68], [1.8, 0.4, 25.49], [3.91, 3.91, 25.57], [0.49, 1.71, 26.76], [2.6, 2.6, 26.85], [0.4, 4.0, 27.71], [2.69, 0.5, 27.75], [1.74, 2.67, 28.91], [4.03, 1.81, 29.08], [1.71, 0.47, 29.85], [3.83, 3.94, 30.05], [1.69, 7.01, 7.17], [3.88, 6.18, 7.13], [1.8, 4.8, 7.8], [3.94, 8.34, 8.01], [0.48, 6.09, 9.24], [2.6, 7.0, 9.28], [0.4, 8.39, 10.1], [2.69, 4.89, 10.19], [1.71, 7.09, 11.39], [3.99, 6.2, 11.49], [1.8, 4.8, 12.28], [3.9, 8.3, 12.38], [0.5, 6.1, 13.59], [2.6, 7.0, 13.68], [0.4, 8.4, 14.48], [2.7, 4.9, 14.58], [1.7, 7.09, 15.79], [4.0, 6.2, 15.88], [1.8, 4.8, 16.68], [3.9, 8.3, 16.78], [0.5, 6.1, 17.99], [2.6, 7.0, 18.08], [0.4, 8.4, 18.88], [2.7, 4.9, 18.98], [1.7, 7.09, 20.18], [4.0, 6.2, 20.28], [1.8, 4.8, 21.08], [3.9, 8.3, 21.18], [0.5, 6.1, 22.38], [2.6, 7.0, 22.48], [0.4, 8.4, 23.28], [2.7, 4.9, 23.38], [1.7, 7.09, 24.58], [4.0, 6.2, 24.68], [1.8, 4.8, 25.49], [3.9, 8.3, 25.57], [0.5, 6.11, 26.78], [2.6, 7.02, 26.89], [0.41, 8.4, 27.71], [2.71, 4.91, 27.75], [1.72, 7.04, 29.0], [3.98, 6.23, 29.11], [1.69, 4.81, 29.78], [3.89, 8.44, 29.94], [2.55, 0.87, 50.48], [1.59, 0.87, 50.29], [3.37, 8.2, 49.48], [0.18, 0.87, 49.09], [2.33, 8.2, 47.9], [1.19, 0.87, 47.44], [3.55, 8.2, 46.92], [0.09, 8.2, 46.58], [1.87, 0.87, 45.47], [2.8, 0.89, 45.1], [0.76, 8.2, 44.61], [4.04, 0.86, 44.1], [1.84, 8.19, 42.99], [2.96, 0.86, 42.48], [0.61, 8.23, 41.99], [4.07, 8.19, 41.62], [2.3, 0.86, 40.52], [1.37, 0.83, 40.16], [3.4, 8.19, 39.66], [0.13, 0.86, 39.15], [2.32, 8.2, 38.04], [1.2, 0.87, 37.53], [3.56, 8.17, 37.04], [0.09, 8.2, 36.67], [1.87, 0.86, 35.52], [2.79, 0.86, 35.09], [0.75, 8.22, 34.69], [4.02, 0.87, 34.1], [1.85, 8.17, 33.07], [2.95, 0.85, 32.34], [0.64, 8.05, 32.2], [4.09, 8.03, 31.83], [2.55, 6.74, 50.48], [1.59, 6.74, 50.29], [3.37, 5.27, 49.48], [0.18, 6.74, 49.09], [2.33, 5.27, 47.9], [1.19, 6.74, 47.44], [3.55, 5.27, 46.92], [0.09, 5.27, 46.58], [1.87, 6.73, 45.47], [2.8, 6.76, 45.1], [0.76, 5.27, 44.61], [4.04, 6.73, 44.1], [1.84, 5.25, 42.99], [2.96, 6.73, 42.48], [0.61, 5.29, 41.99], [4.07, 5.26, 41.62], [2.3, 6.72, 40.52], [1.37, 6.7, 40.16], [3.4, 5.26, 39.66], [0.13, 6.73, 39.15], [2.32, 5.27, 38.04], [1.2, 6.73, 37.53], [3.56, 5.24, 37.04], [0.09, 5.27, 36.67], [1.87, 6.74, 35.59], [2.82, 6.74, 35.26], [0.78, 5.26, 34.77], [4.05, 6.71, 34.27], [1.81, 5.27, 33.13], [3.0, 6.7, 32.69], [0.51, 5.26, 32.14], [3.97, 5.23, 31.8], [2.55, 3.81, 50.48], [1.59, 3.81, 50.29], [3.37, 2.34, 49.48], [0.18, 3.81, 49.09], [2.33, 2.34, 47.9], [1.19, 3.81, 47.44], [3.55, 2.34, 46.92], [0.09, 2.34, 46.58], [1.87, 3.8, 45.47], [2.8, 3.83, 45.1], [0.76, 2.33, 44.61], [4.04, 3.8, 44.1], [1.84, 2.32, 42.99], [2.96, 3.79, 42.48], [0.61, 2.36, 41.99], [4.07, 2.33, 41.62], [2.3, 3.79, 40.52], [1.37, 3.76, 40.16], [3.4, 2.33, 39.66], [0.13, 3.8, 39.15], [2.32, 2.34, 38.04], [1.2, 3.8, 37.53], [3.56, 2.31, 37.04], [0.09, 2.33, 36.67], [1.87, 3.78, 35.58], [2.82, 3.78, 35.27], [0.75, 2.3, 34.67], [4.04, 3.8, 34.27], [1.82, 2.32, 33.04], [2.95, 3.8, 32.72], [0.54, 2.51, 32.0], [4.0, 2.57, 31.67]], "largest_force_eV_per_A": 0.038}, "notes_on_the_results": {"warnings": ["Alone, the slab of FeSi has states deep in its gap, as a face that isn't fully reconstructed does. Its bare levels, the dipole and the work may therefore be far from a real surface's, and so may the line-up where the crystals hardly bond.", "The joined cell has next to no gap in r²SCAN, so the offsets depend on how the states there are filled."]}, "run_times": ["structure search with the learned potential PET-MAD and D3 (184 atoms): 774 s on 16 vCPUs (AMD EPYC).", "r²SCAN+rVV10 potentials and edges of a bulk crystal in our DFT code, 2 runs (8 to 16 atoms): 6 to 7 s each on 16 vCPUs (AMD EPYC, Intel Xeon).", "HSE06 band edges of a bulk crystal in our DFT code, 2 runs (8 to 16 atoms): 7 to 10 s each on 16 vCPUs (AMD EPYC).", "r²SCAN+rVV10 relaxation of a slab in our DFT code, 3 runs (88 to 184 atoms): 74 to 1,501 s each on 16 vCPUs (AMD EPYC, Intel Xeon).", "r²SCAN+rVV10 single point of a slab in our DFT code, 3 runs (88 to 184 atoms): 90 to 644 s each on 16 vCPUs (AMD EPYC, Intel Xeon)."]}